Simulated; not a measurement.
{"formula": "Sr2Rh5Zn5", "space_group": "Pmmm", "property": "Bader charges", "method": {"name": "r²SCAN, with Bader's analysis of the density", "program": "our DFT code", "known_error": "In our tests on over 100 crystals, our DFT code's and VASP's mean charges of an element differed by 0.01 e in the median, and by about 0.3 e at most, in perchlorates, where our DFT code's match a calculation with all the electrons."}, "notes": ["Sites are numbered by element in the order of the structure's list, and are given only where an element's atoms differ by 0.05 e or more.", "A Bader charge is not an oxidation state: in a salt it's usually smaller, and in an alloy it also counts how the atoms share the space.", "Our own script averages the atoms' charges, and gives any maximum of the density on a bond between two like atoms of a non-metal or metalloid to those atoms.", "Electrons between the atoms, as in an electride, count as an atom's unless the density has a maximum there."], "values": {"mean_charges_e": {"Sr": 1.38, "Rh": -0.69, "Zn": 0.14}, "charges_of_unlike_sites_e": {"Rh1": -0.62, "Rh2": -0.71, "Zn1": 0.07, "Zn2": 0.2, "Zn3": 0.11}, "mean_basin_volumes_Å3": {"Sr": 17.7, "Rh": 20.7, "Zn": 14.0}}, "structure": {"cell": {"a": 4.003, "b": 5.607, "c": 9.295}, "sites": [["Sr", "1a", 0, 0, 0], ["Sr", "1g", 0, 0.5, 0.5], ["Rh", "1d", 0.5, 0, 0.5], ["Rh", "4v", 0.5, 0.254, 0.2466], ["Zn", "1f", 0.5, 0.5, 0], ["Zn", "2q", 0, 0, 0.3317], ["Zn", "2r", 0, 0.5, 0.176]], "relaxed_in": "r²SCAN", "starting_structure": "a guess, made by putting other elements into another crystal's structure, and relaxing or resizing it with learned potentials"}, "ground_state": {"method": "r²SCAN", "program": "our DFT code", "energy_above_hull_meV_per_atom": 4, "magnetic_order": "none"}, "run_times": {"this_property": ["Our DFT code, r²SCAN single point with Bader charges (12 atoms, 420 k-points): 55 s on 4 vCPUs (AMD EPYC)."]}}